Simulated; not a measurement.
{"property": "nucleation of a metal on a surface: a small cluster, flat against heaped", "metal": "Ag", "atoms": 6, "substrate": "Ru(0001)", "series": ["Ag clusters on Ru(0001), by the number of atoms", "Clusters of 6 atoms on Ru(0001), by the metal", "Clusters of 6 Ag atoms, by the substrate"], "slab": "The slab was cut from the bulk crystal, and its lowest 32 atoms are held. Its cell has 64 atoms.", "method": "Plane-wave PAW DFT, with a dipole correction, a 3×3 k-mesh and 0.15 eV of Gaussian smearing, from which the energies are extrapolated to none. r²SCAN+rVV10 (cutoff 450 eV) chose the structures. RPBE (420 eV) and PBEsol (420 eV) relaxed those again wherever they give a value, with no wider search. Each of these has its own lattice constant, with r²SCAN+rVV10's c/a. In the DFT code each final energy had a search for lower electronic states with collinear spins, which doesn't try every magnetic order. There is no spin–orbit, zero-point or thermal term, and no vibrations were calculated. The free atom is in each method's lowest state, which needn't be the real atom's.", "search": "The learned potentials PET-MAD-S v1.6.0 and PET-OMat-S v1.0.0 (with D3) relaxed 200 random, grown and altered starts, and any that split or came within 4.3 Å of its periodic image was dropped. r²SCAN+rVV10 at 450 eV on a 2×2 k-mesh shifted off Γ began to relax 21 of their low structures, and went on with 7, of which 4 had the full settings. A potential also chose some of the relaxations' steps, but every structure here ends on DFT's own forces (at most 0.06 eV/Å, or 0.08 in the other relaxed methods).", "definitions": "A cluster is heaped if an atom sits on top of others, or stands over 1.2 Å above one and clearly further from the slab, so an upright one counts. Any other is called flat, and can be tilted, puckered or even three-dimensional. Either may be a saddle. One under which a bond of the slab has parted counts apart, as reacted. Reactions, alloying and defects weren't searched for. But for their difference, the energies are of the lower of flat and heaped, and a positive binding is a gain.", "known_errors": "This method missed our own marks against measurements. In r²SCAN+rVV10, dimers' binding on metals had a median error of 47% (0.09 eV; always guessing the measured median gives 34%), too strong in 6 of 14, with the right sign in 10 of 11 changes over 0.1 eV. Lone atoms' binding, nearly all on metals, had a median error of 26% (0.53 eV; always guessing the measured median gives 15%), too strong in 21 of 26, with the right sign in 48 of 62 changes over 0.1 eV. Whether the flat cluster of six is the lower gave the observed wetting in 50 of 59 pairs, and wrongly said 'wets' in 9 and 'does not wet' in 0, while guessing that metals alone are wetted gets 50. No nitride, silica or passivated face was among these. A search of twice the effort from another seed, on 25 random pairs of this sort, ended over 0.1 eV lower for 8 of 129 structures and as much higher for 1 (by at most 1.2 eV, or 11% of that one's binding against free atoms). It found 6 forms that the first hadn't, and missed 3. With a denser mesh (and a metal one layer thicker) or a wider sheet, the binding per atom of 12 clusters of four against free atoms moved by at most 0.09 eV (2%). Heaped less flat moved by at most 0.11 eV (10% of its mean size), but for one case whose new search missed the lowest heap, by 2.0 eV.", "doubts": ["Some of these results are doubtful; see the notes after them."], "energies_eV": {"heaped less flat, for the whole cluster (positive if flat is lower)": {"r²SCAN+rVV10": 0.69, "RPBE": 0.53, "PBEsol": 0.7}, "binding per atom, against lone adatoms": {"r²SCAN+rVV10": 0.2, "RPBE": 0.05, "PBEsol": 0.19}, "binding of the last atom, against a lone adatom": {"r²SCAN+rVV10": 0.31, "RPBE": 0.1, "PBEsol": 0.3}, "energy per atom over the bulk metal": {"r²SCAN+rVV10": -0.04, "RPBE": -0.18, "PBEsol": -0.06}, "binding per atom, against free atoms": {"r²SCAN+rVV10": 3.21, "RPBE": 2.2, "PBEsol": 3.15}, "binding against two clusters, of 4 and 2 atoms": {"r²SCAN+rVV10": 0.48, "RPBE": 0.16, "PBEsol": 0.46}, "binding against two clusters, of 3 and 3 atoms": {"r²SCAN+rVV10": 0.46, "RPBE": 0.14, "PBEsol": 0.44}}, "agreement_on_the_sign": {"heaped less flat, for the whole cluster (positive if flat is lower)": "all 3 methods agree", "binding per atom, against lone adatoms": "all 3 methods agree"}, "structures_in_r²SCAN+rVV10": {"surface_cell_ang": [[10.79, 0.0], [5.39, 9.34]], "flat": {"shape": "planar", "raised_atoms": 0, "distances_between_neighbours_ang": [2.82, 2.82, 2.82, 2.82, 2.82, 2.82, 2.86, 2.86, 2.86], "each_atom's_nearest_in_the_slab_ang": ["Ru 2.80, Ru 2.80, Ru 2.87", "Ru 2.80, Ru 2.80, Ru 2.87", "Ru 2.80, Ru 2.80, Ru 2.87", "Ru 2.72, Ru 2.80, Ru 2.80", "Ru 2.72, Ru 2.80, Ru 2.80", "Ru 2.72, Ru 2.80, Ru 2.80"], "heights_over_the_clean_slab's_highest_atom_but_H_ang": [2.34, 2.34, 2.34, 2.27, 2.27, 2.27], "largest_move_of_a_slab_atom_but_H_ang": 0.04, "bader_charge_e": -0.09, "atoms'_Hirshfeld_moments_muB": [0.0, 0.0, 0.0, 0.0, 0.0, 0.0], "moment_of_the_cell_muB": 0.0, "work_function_eV": 4.0, "binding_within_the_cluster_lifted_off_and_frozen_eV": 9.06, "binding_of_that_frozen_cluster_to_the_slab_eV": 10.18, "distance_to_its_periodic_image_ang": 5.2, "atoms_from_its_middle_ang": ["Ag 0.00 1.65 0.04", "Ag 1.43 -0.83 0.04", "Ag -1.43 -0.83 0.03", "Ag -2.82 1.63 -0.03", "Ag 0.00 -3.25 -0.04", "Ag 2.82 1.62 -0.03"], "nearest_slab_atoms_ang": ["Ru 0.00 -4.70 -2.33", "Ru -4.07 2.35 -2.33", "Ru 4.07 2.35 -2.33", "Ru 1.37 -2.35 -2.31", "Ru -2.72 -0.01 -2.31", "Ru 1.35 2.36 -2.31", "Ru -1.35 2.36 -2.31", "Ru -1.37 -2.35 -2.31", "Ru 2.72 -0.01 -2.31", "Ru 0.00 0.00 -2.31"]}, "heaped": {"shape": "three-dimensional", "raised_atoms": 1, "distances_between_neighbours_ang": [2.66, 2.72, 2.72, 2.83, 2.83, 2.86, 2.86, 2.92, 2.99, 3.0], "each_atom's_nearest_in_the_slab_ang": ["Ru 3.60", "Ru 2.70, Ru 2.85, Ru 2.87", "Ru 2.68, Ru 2.82, Ru 2.82", "Ru 2.69, Ru 2.80, Ru 2.90", "Ru 2.70, Ru 2.85, Ru 2.87", "Ru 2.69, Ru 2.80, Ru 2.89"], "heights_over_the_clean_slab's_highest_atom_but_H_ang": [3.47, 2.31, 2.26, 2.3, 2.31, 2.3], "largest_move_of_a_slab_atom_but_H_ang": 0.06, "bader_charge_e": -0.08, "atoms'_Hirshfeld_moments_muB": [0.0, 0.0, 0.0, 0.0, 0.0, 0.0], "moment_of_the_cell_muB": 0.0, "work_function_eV": 4.26, "binding_within_the_cluster_lifted_off_and_frozen_eV": 9.0, "binding_of_that_frozen_cluster_to_the_slab_eV": 9.55, "distance_to_its_periodic_image_ang": 5.8, "atoms_from_its_middle_ang": ["Ag 0.00 0.03 0.98", "Ag 2.49 0.73 -0.18", "Ag 0.00 2.40 -0.23", "Ag -1.46 -1.94 -0.19", "Ag -2.48 0.73 -0.18", "Ag 1.46 -1.94 -0.19"], "nearest_slab_atoms_ang": ["Ru 0.00 3.79 -2.52", "Ru -1.35 -3.29 -2.52", "Ru 1.35 -3.29 -2.52", "Ru 1.34 1.43 -2.52", "Ru -1.34 1.43 -2.52", "Ru -2.71 -0.93 -2.49", "Ru 2.72 -0.93 -2.49", "Ru -4.05 1.40 -2.49", "Ru 4.06 1.40 -2.49", "Ru 0.00 -0.95 -2.48"]}}, "lone_adatom": {"binding_against_the_free_atom_eV": {"r²SCAN+rVV10": 3.01, "RPBE": 2.14, "PBEsol": 2.95}, "in_r²SCAN+rVV10": {"each_atom's_nearest_in_the_slab_ang": ["Ru 2.73, Ru 2.73, Ru 2.73"], "heights_over_the_clean_slab's_highest_atom_but_H_ang": [2.23], "largest_move_of_a_slab_atom_but_H_ang": 0.02, "bader_charge_e": 0.04, "atoms'_Hirshfeld_moments_muB": [0.0], "moment_of_the_cell_muB": 0.0, "work_function_eV": 4.66}}, "free_atom's_unpaired_electrons": {"r²SCAN+rVV10": 1.0, "RPBE": 1.0, "PBEsol": 1.0}, "bulk_metal_cohesive_energy_eV": {"r²SCAN+rVV10": 3.17, "RPBE": 2.02, "PBEsol": 3.09}, "clean_slab_in_r²SCAN+rVV10": {"work_function_eV": 5.15}, "other_runs": "Those of the lone adatom, the clean slab and the other references are in this pair's record of two atoms, and each smaller cluster's in its own.", "notes_on_the_results": {"doubts": ["The program questioned the state or energy of the lone adatom in r²SCAN+rVV10 (unconfirmed_nonmagnetic_state), the flat cluster of 5 in r²SCAN+rVV10 (unconfirmed_nonmagnetic_state), the heaped cluster of 5 in r²SCAN+rVV10 (unconfirmed_nonmagnetic_state) and the flat cluster in r²SCAN+rVV10 (unconfirmed_nonmagnetic_state)."]}, "run_times": ["search for a cluster's structures on the learned potential PET-MAD-S v1.6.0 (70 atoms): 412 s on 8 vCPUs (AMD EPYC).", "search for a cluster's structures on the learned potential PET-OMat-S v1.0.0 (70 atoms): 243 s on 8 vCPUs (AMD EPYC).", "r²SCAN+rVV10 points of a first look at a cluster (first steps chosen on PET-MAD-S v1.6.0, corrected to them), in the DFT code, 12 runs (70 atoms): 61 to 82 s each on 8 vCPUs (AMD EPYC).", "r²SCAN+rVV10 points of a first look at a cluster (first steps chosen on PET-OMat-S v1.0.0, corrected to them), in the DFT code, 9 runs (70 atoms): 58 to 80 s each on 8 vCPUs (AMD EPYC).", "r²SCAN+rVV10 points that relax a cluster, with the search for lower states (first steps chosen on PET-MAD-S v1.6.0, corrected to them), in the DFT code (70 atoms): 1,050 s on 16 vCPUs (AMD EPYC).", "r²SCAN+rVV10 points that relax a cluster, with the search for lower states (first steps chosen on PET-OMat-S v1.0.0, corrected to them), in the DFT code, 3 runs (70 atoms): 977 to 1,097 s each on 16 vCPUs (AMD EPYC).", "RPBE points that relax a cluster, with the search for lower states (first steps chosen on PET-MAD-S v1.6.0, corrected to them), in the DFT code (70 atoms): 228 s on 16 vCPUs (AMD EPYC).", "PBEsol points that relax a cluster, with the search for lower states (first steps chosen on PET-MAD-S v1.6.0, corrected to them), in the DFT code (70 atoms): 197 s on 16 vCPUs (AMD EPYC).", "r²SCAN+rVV10 single points of a cluster lifted off its slab, with the search for lower states, in the DFT code, 2 runs (6 atoms): 24 to 41 s each on 8 vCPUs (AMD EPYC).", "RPBE points that relax a cluster, with the search for lower states (first steps chosen on PET-OMat-S v1.0.0, corrected to them), in the DFT code (70 atoms): 268 s on 16 vCPUs (AMD EPYC).", "PBEsol points that relax a cluster, with the search for lower states (first steps chosen on PET-OMat-S v1.0.0, corrected to them), in the DFT code (70 atoms): 207 s on 16 vCPUs (AMD EPYC)."]}